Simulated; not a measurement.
{"formula": "Y3NiPt2Pb3", "space_group": "P-62m", "property": "Bader charges", "method": {"name": "r²SCAN, with Bader's analysis of the density", "program": "our DFT code", "known_error": "In our tests on over 100 crystals, our DFT code's and VASP's mean charges of an element differed by 0.01 e in the median, and by about 0.3 e at most, in perchlorates, where our DFT code's match a calculation with all the electrons."}, "notes": ["A Bader charge is not an oxidation state: in a salt it's usually smaller, and in an alloy it also counts how the atoms share the space.", "Our own script averages the atoms' charges, and gives any maximum of the density on a bond between two like atoms of a non-metal or metalloid to those atoms.", "Electrons between the atoms, as in an electride, count as an atom's unless the density has a maximum there.", "The values leave out spin–orbit coupling."], "values": {"mean_charges_e": {"Y": 1.73, "Ni": -0.56, "Pt": -1.76, "Pb": -0.37}, "mean_basin_volumes_Å3": {"Y": 15.5, "Ni": 16.0, "Pt": 28.5, "Pb": 26.0}}, "structure": {"cell": {"a": 7.69, "c": 3.853}, "sites": [["Y", "3f", 0.4039, 0, 0], ["Ni", "1a", 0, 0, 0], ["Pt", "2d", "1/3", "2/3", 0.5], ["Pb", "3g", 0.7469, 0, 0.5]], "relaxed_in": "r²SCAN", "starting_structure": "a guess, made by putting other elements into another crystal's structure, and relaxing or resizing it with learned potentials"}, "ground_state": {"method": "r²SCAN", "program": "our DFT code", "energy_above_hull_meV_per_atom": 0, "magnetic_order": "none"}, "run_times": {"this_property": ["Our DFT code, r²SCAN single point with Bader charges (9 atoms, 637 k-points): 66 s on 4 vCPUs (Intel Xeon)."]}}